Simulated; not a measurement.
{"material": "Fm-3m SrTe(100) on C2/c Y₂GeO₅(10-1)", "family": "junctions of semiconductors and insulators", "design": {"substrate": "Y2GeO5", "film": "SrTe", "fit": 1}, "method": "One abrupt interface between two stoichiometric slabs in vacuum, at 0 K, with the film strained to the substrate. Indices are on the axes of each space group's standard setting. Each crystal was relaxed beforehand in r²SCAN+rVV10 in VASP. The learned potential PET-MAD ranked its faces and endings, and with D3 chose the arrangement, and but for magnetic metals and some other magnets set the film's thinning and inner displacements and each slab's far face, which DFT holds as they are. r²SCAN+rVV10 in our DFT code (PAW, 480 eV, dipole correction) relaxed up to 6 Å on each side of the interface, and the same atoms of each slab alone, for up to three pairs of endings. The values are those of the pair with the highest work of separation less the cost of its two cuts, which is the potential's less what the bare slabs gain in DFT. Band edges are those of the unstrained bulk crystals in HSE06, plus any spin–orbit shift from r²SCAN in VASP, lined up by the atoms' potentials in each slab's middle, and followed to the interface along any field there.", "check_against_measurements": {"summary": "The valence offsets were compared with published measurements on 103 pairs, whatever face was measured, and the conduction offsets on 40, many of them derived from measured gaps. They were 0.91 and 0.93 eV off (root mean square). Half of the valence offsets were within 0.38 eV, but 19 missed by over 1 eV, and the worst by 3.9 eV. Sorted afterwards, those with a face that is said to be made neutral by a partly filled plane, or with a warning of a field, did no better than predicting no change, and those with a gap of over 6 eV were about 1.2 eV off. The work and the dipole are unchecked. About a fifth of the library was added after this comparison: most of its magnets, ordered alloys and semimetals, every crystal of over 24 atoms, and those with Pr, Nd or a noble gas.", "properties": {"valence offset": {"bar": "missed, with a mean error in a change of 0.92 eV, against a bar of 0.35 and 1.76 for predicting no change", "least_change_taken_as_resolved": "0.95 eV"}, "conduction offset": {"bar": "missed, with a mean error in a change of 0.70 eV, against a bar of 0.35 and 1.42 for predicting no change", "least_change_taken_as_resolved": "0.95 eV"}}}, "known_limit": "Our DFT code often warns that a k-mesh, which is shifted off Γ, lacks the crystal's symmetry. For 107 bulk crystals with that warning, the HSE06 gaps were within 0.1 eV of VASP's. Its effect on the slabs is untested.", "warnings": ["Only those faces of Y₂GeO₅ that have small cells were tried, so it may have one of lower energy.", "Nothing tests how far the two crystals would react in time, or whether this interface could be grown. Other faces, endings or oxygen contents can give very different values."], "substrate": {"formula": "Y2GeO5", "space_group": "C2/c", "lattice_lengths_A": [14.874, 6.804, 10.409], "face": "(10-1)", "cells_in_the_ending": 1, "outer_planes_before_relaxing": "O₂, Y₂O₂ at 0.4 Å, Ge₂O₂ at 1.0 Å, Y₂O₂ at 1.9 Å", "on_the_relaxed_bare_face": "each element's outermost atom lies at a depth of 0.0 Å for O, 0.7 Å for Y and 0.9 Å for Ge", "hse06_gap_eV": 5.86, "r2scan_rvv10_gap_without_spin_orbit_coupling_eV": 4.73, "spin_orbit_coupling_included": true, "bare_ionisation_energy_eV": 8.14, "bare_electron_affinity_eV": 2.28}, "film": {"formula": "SrTe", "space_group": "Fm-3m", "lattice_lengths_A": [6.679, 6.679, 6.679], "face": "(100)", "cells_in_the_ending": 1, "outer_planes_before_relaxing": "SrTe, SrTe at 3.3 Å", "on_the_relaxed_bare_face": "each element's outermost atom lies at a depth of 0.0 Å for Te and 0.1 Å for Sr", "note": "The lattice lengths are the unstrained crystal's, and the bare levels the strained film's.", "hse06_gap_eV": 2.2, "r2scan_rvv10_gap_without_spin_orbit_coupling_eV": 2.1, "spin_orbit_coupling_included": true, "bare_ionisation_energy_eV": 4.59, "bare_electron_affinity_eV": 2.39}, "fit": "4 cells of SrTe(100) on 1 of Y₂GeO₅(10-1), with [001] along [010], in 87.6 Å² and 176 atoms; the film is strained by +1.9% and −3.6% in the plane and +0.5% along its normal", "values": {"valence_offset_eV": 3.21, "conduction_offset_eV": -0.45, "work_of_separation_J_per_m2": 1.09, "shortest_distance_across_A": 2.42, "interface_dipole_eV": -0.34, "alignment": "straddling (type I), with the lower conduction edge in SrTe and the higher valence edge in SrTe"}, "standard_errors": {}, "definitions": {"valence_offset_eV": "The film's valence edge less the substrate's.", "conduction_offset_eV": "The film's conduction edge less the substrate's.", "work_of_separation_J_per_m2": "The energy to part the interface into two relaxed slabs, with the film still strained.", "shortest_distance_across_A": "The shortest distance between an atom of the substrate and one of the film.", "interface_dipole_eV": "How far joining raises the film's levels against the substrate's, from where a common vacuum level puts them."}, "search": ["the learned potential PET-MAD, with D3's dispersion, relaxed 32 placings, and has a work of separation of 1.12 J/m² for this one", "Y₂GeO₅ ends, before relaxing and in one cell of its face, in O₂, Y₂O₂ at 0.4 Å, Ge₂O₂ at 1.0 Å, Y₂O₂ at 1.9 Å", "SrTe ends, before relaxing and in one cell of its face, in SrTe, SrTe at 3.3 Å"], "other_endings": [], "bonding": "shortest distance across 2.42 Å (Sr–O, the film's atom first); contacts within 1.17 times their covalent radii and 0.7 Å of both atoms' shortest: Sr–O 6.8 per nm² at 2.42–2.63 Å, Te–Y 4.6 per nm² at 3.01–3.51 Å", "structure": {"cell_A": [[6.804, 0.0, 0.0], [0.0, 12.879, 0.0], [0.0, 0.0, 51.84]], "symbols": "O O O O Y Y O O Ge Ge Y Y O O O O O O O O Y Y Ge Ge O O Y Y O O O O O O O O Y Y O O Ge Ge Y Y O O O O O O O O Y Y Ge Ge O O Y Y O O O O O O O O Y Y O O Ge Ge Y Y O O O O O O O O Y Y Ge Ge O O Y Y O O O O O O O O Y Y O O Ge Ge Y Y O O O O O O O O Y Y Ge Ge O O Y Y O O O O Sr Te Sr Te Sr Te Sr Te Sr Te Sr Te Sr Te Sr Te Sr Te Sr Te Sr Te Sr Te Sr Te Sr Te Sr Te Sr Te Sr Te Sr Te Sr Te Sr Te Sr Te Sr Te Sr Te Sr Te", "substrate_atoms": 128, "positions_from_the_learned_potential_A": [[1.63, 6.47, 6.74], [1.79, 0.03, 6.74], [0.5, 9.28, 6.56], [2.93, 2.85, 6.59], [1.6, 4.4, 7.33], [1.81, 10.84, 7.33], [3.9, 10.44, 7.62], [6.31, 4.01, 7.62], [0.85, 7.83, 7.46], [2.56, 1.39, 7.47], [5.95, 1.99, 8.43], [4.25, 8.42, 8.43], [1.99, 8.57, 8.65], [1.4, 2.13, 8.65], [3.96, 0.9, 8.45], [6.25, 7.34, 8.43], [6.32, 12.65, 9.03], [3.88, 6.21, 9.03], [1.36, 4.98, 9.52], [2.04, 11.42, 9.52], [4.31, 11.71, 9.4], [5.9, 5.28, 9.4], [2.77, 5.74, 10.29], [0.63, 12.18, 10.29], [6.06, 3.07, 10.27], [4.14, 9.51, 10.27], [1.75, 9.24, 10.8], [1.66, 2.79, 10.8], [3.41, 4.28, 11.02], [6.8, 10.72, 11.01], [2.37, 7.05, 11.33], [1.04, 0.61, 11.33], [4.43, 12.03, 11.69], [5.78, 5.59, 11.69], [3.41, 1.9, 12.04], [6.79, 8.34, 12.04], [5.05, 9.83, 12.24], [5.15, 3.39, 12.24], [0.67, 3.07, 12.73], [2.73, 9.5, 12.73], [4.05, 0.45, 12.78], [6.16, 6.89, 12.78], [2.51, 7.35, 13.55], [0.89, 0.91, 13.55], [5.44, 1.17, 13.61], [4.77, 7.61, 13.61], [0.49, 6.39, 14.01], [2.91, 12.83, 14.01], [2.91, 5.19, 14.12], [0.49, 11.63, 14.12], [4.77, 10.41, 14.52], [5.44, 3.97, 14.52], [0.89, 4.23, 14.58], [2.51, 10.67, 14.58], [6.16, 11.14, 15.35], [4.05, 4.7, 15.35], [2.73, 8.52, 15.4], [0.67, 2.08, 15.4], [5.15, 1.76, 15.88], [5.05, 8.2, 15.88], [6.79, 9.68, 16.09], [3.41, 3.24, 16.09], [5.75, 12.45, 16.4], [4.46, 6.01, 16.4], [1.05, 4.54, 16.83], [2.35, 10.98, 16.83], [0.01, 7.31, 17.14], [3.39, 0.87, 17.14], [1.65, 2.36, 17.35], [1.75, 8.8, 17.35], [4.07, 8.48, 17.83], [6.13, 2.04, 17.83], [0.65, 5.86, 17.88], [2.75, 12.3, 17.88], [5.91, 12.76, 18.65], [4.29, 6.32, 18.65], [2.03, 6.58, 18.71], [1.37, 0.14, 18.71], [3.89, 11.8, 19.11], [6.31, 5.36, 19.11], [6.31, 10.6, 19.22], [3.89, 4.16, 19.22], [1.37, 2.94, 19.62], [2.03, 9.38, 19.62], [4.29, 9.64, 19.68], [5.91, 3.2, 19.68], [2.75, 3.67, 20.45], [0.65, 10.11, 20.45], [6.13, 1.05, 20.5], [4.07, 7.49, 20.5], [1.75, 7.17, 20.99], [1.65, 0.73, 20.99], [3.41, 2.2, 21.17], [6.8, 8.64, 21.17], [2.35, 4.97, 21.53], [1.06, 11.41, 21.53], [4.41, 9.92, 21.93], [5.81, 3.47, 21.93], [3.34, 12.7, 22.35], [0.07, 6.26, 22.35], [5.04, 7.73, 22.41], [5.16, 1.29, 22.41], [0.74, 1.07, 23.0], [2.66, 7.51, 23.0], [4.08, 11.24, 22.98], [6.13, 4.8, 22.98], [2.36, 5.37, 23.78], [1.04, 11.81, 23.78], [5.54, 12.0, 23.63], [4.66, 5.55, 23.63], [0.33, 4.39, 24.37], [3.07, 10.82, 24.37], [2.81, 3.22, 24.3], [0.59, 9.66, 24.29], [4.81, 8.29, 24.63], [5.4, 1.85, 24.63], [0.88, 2.15, 24.89], [2.52, 8.59, 24.89], [6.2, 9.06, 25.42], [4.01, 2.62, 25.42], [2.9, 6.49, 25.68], [0.5, 0.06, 25.68], [5.16, 12.53, 25.82], [5.05, 6.09, 25.81], [0.17, 7.57, 25.99], [3.25, 1.13, 26.0], [5.53, 10.36, 26.36], [4.68, 3.92, 26.36], [1.71, 3.35, 45.14], [5.11, 3.36, 45.28], [5.12, 3.35, 41.92], [1.71, 3.36, 41.88], [1.71, 3.35, 38.57], [5.11, 3.35, 38.57], [5.11, 3.35, 35.21], [1.71, 3.35, 35.21], [1.63, 3.35, 31.74], [5.04, 3.35, 31.96], [4.9, 3.41, 28.71], [1.41, 3.38, 28.2], [1.71, 9.79, 45.14], [5.11, 9.8, 45.28], [5.12, 9.79, 41.92], [1.71, 9.79, 41.88], [1.71, 9.79, 38.57], [5.11, 9.79, 38.57], [5.11, 9.79, 35.21], [1.71, 9.79, 35.21], [1.79, 9.79, 31.74], [5.18, 9.79, 31.96], [5.31, 9.85, 28.71], [2.0, 9.82, 28.2], [5.11, 6.57, 45.14], [1.71, 6.58, 45.28], [1.72, 6.57, 41.92], [5.11, 6.58, 41.88], [5.11, 6.57, 38.57], [1.71, 6.57, 38.57], [1.71, 6.57, 35.21], [5.11, 6.57, 35.21], [5.1, 6.57, 31.96], [1.69, 6.57, 31.81], [1.64, 6.61, 27.93], [5.04, 6.62, 28.78], [5.11, 0.13, 45.14], [1.71, 0.14, 45.28], [1.72, 0.13, 41.92], [5.11, 0.14, 41.88], [5.11, 0.13, 38.57], [1.71, 0.13, 38.57], [1.71, 0.13, 35.21], [5.11, 0.13, 35.21], [5.12, 0.13, 31.96], [1.72, 0.13, 31.81], [1.77, 0.17, 27.92], [5.18, 0.18, 28.78]], "relaxed_positions_A": [[1.63, 6.47, 6.74], [1.79, 0.03, 6.74], [0.5, 9.28, 6.56], [2.93, 2.85, 6.59], [1.6, 4.4, 7.33], [1.81, 10.84, 7.33], [3.9, 10.44, 7.62], [6.31, 4.01, 7.62], [0.85, 7.83, 7.46], [2.56, 1.39, 7.47], [5.95, 1.99, 8.43], [4.25, 8.42, 8.43], [1.99, 8.57, 8.65], [1.4, 2.13, 8.65], [3.96, 0.9, 8.45], [6.25, 7.34, 8.43], [6.32, 12.65, 9.03], [3.88, 6.21, 9.03], [1.36, 4.98, 9.52], [2.04, 11.42, 9.52], [4.31, 11.71, 9.4], [5.9, 5.28, 9.4], [2.77, 5.74, 10.29], [0.63, 12.18, 10.29], [6.06, 3.07, 10.27], [4.14, 9.51, 10.27], [1.75, 9.24, 10.8], [1.66, 2.79, 10.8], [3.41, 4.28, 11.02], [6.8, 10.72, 11.01], [2.37, 7.05, 11.33], [1.04, 0.61, 11.33], [4.43, 12.03, 11.69], [5.78, 5.59, 11.69], [3.41, 1.9, 12.04], [6.79, 8.34, 12.04], [5.05, 9.83, 12.24], [5.15, 3.39, 12.24], [0.67, 3.07, 12.73], [2.73, 9.5, 12.73], [4.05, 0.45, 12.78], [6.16, 6.89, 12.78], [2.51, 7.35, 13.55], [0.89, 0.91, 13.55], [5.44, 1.17, 13.61], [4.77, 7.61, 13.61], [0.49, 6.39, 14.01], [2.91, 12.83, 14.01], [2.91, 5.19, 14.12], [0.49, 11.63, 14.12], [4.77, 10.41, 14.52], [5.44, 3.97, 14.52], [0.89, 4.23, 14.58], [2.51, 10.67, 14.58], [6.16, 11.14, 15.35], [4.05, 4.7, 15.35], [2.73, 8.52, 15.4], [0.67, 2.08, 15.4], [5.15, 1.76, 15.88], [5.05, 8.2, 15.88], [6.79, 9.68, 16.09], [3.41, 3.24, 16.09], [5.75, 12.45, 16.4], [4.46, 6.01, 16.4], [1.05, 4.54, 16.83], [2.35, 10.98, 16.83], [0.01, 7.31, 17.14], [3.39, 0.87, 17.14], [1.65, 2.36, 17.35], [1.75, 8.8, 17.35], [4.07, 8.48, 17.83], [6.13, 2.04, 17.83], [0.65, 5.86, 17.88], [2.75, 12.3, 17.88], [5.91, 12.76, 18.65], [4.29, 6.32, 18.65], [2.03, 6.58, 18.71], [1.37, 0.14, 18.71], [3.89, 11.8, 19.11], [6.31, 5.36, 19.11], [6.31, 10.6, 19.22], [3.89, 4.16, 19.22], [1.37, 2.94, 19.62], [2.03, 9.38, 19.62], [4.29, 9.64, 19.68], [5.91, 3.2, 19.68], [2.75, 3.67, 20.45], [0.65, 10.11, 20.45], [6.13, 1.05, 20.5], [4.07, 7.49, 20.5], [1.75, 7.17, 20.99], [1.65, 0.73, 20.99], [3.42, 2.2, 21.15], [6.79, 8.64, 21.15], [2.35, 4.98, 21.51], [1.05, 11.42, 21.51], [4.4, 9.92, 21.92], [5.81, 3.48, 21.92], [3.35, 12.7, 22.31], [0.05, 6.26, 22.3], [5.04, 7.74, 22.42], [5.16, 1.3, 22.42], [0.74, 1.08, 22.98], [2.66, 7.52, 22.98], [4.08, 11.25, 22.96], [6.13, 4.81, 22.96], [2.36, 5.38, 23.79], [1.04, 11.82, 23.79], [5.54, 12.01, 23.6], [4.66, 5.57, 23.6], [0.33, 4.39, 24.34], [3.07, 10.83, 24.34], [2.83, 3.23, 24.28], [0.58, 9.67, 24.27], [4.8, 8.3, 24.62], [5.41, 1.86, 24.62], [0.89, 2.16, 24.88], [2.52, 8.6, 24.88], [6.2, 9.06, 25.41], [4.01, 2.62, 25.41], [2.91, 6.51, 25.66], [0.5, 0.07, 25.66], [5.15, 12.54, 25.8], [5.06, 6.1, 25.8], [0.17, 7.55, 25.95], [3.24, 1.11, 25.95], [5.53, 10.37, 26.34], [4.68, 3.93, 26.34], [1.71, 3.39, 45.15], [5.11, 3.39, 45.28], [5.12, 3.38, 41.93], [1.71, 3.39, 41.88], [1.71, 3.38, 38.57], [5.11, 3.38, 38.57], [5.11, 3.38, 35.21], [1.71, 3.38, 35.21], [1.63, 3.37, 31.78], [5.04, 3.39, 31.94], [4.92, 3.45, 28.7], [1.43, 3.39, 28.13], [1.71, 9.82, 45.15], [5.11, 9.83, 45.28], [5.12, 9.82, 41.93], [1.71, 9.83, 41.88], [1.71, 9.82, 38.57], [5.11, 9.82, 38.57], [5.11, 9.82, 35.21], [1.71, 9.82, 35.21], [1.78, 9.81, 31.78], [5.17, 9.83, 31.94], [5.3, 9.88, 28.7], [1.98, 9.83, 28.13], [5.11, 6.6, 45.15], [1.71, 6.61, 45.28], [1.71, 6.6, 41.93], [5.11, 6.61, 41.88], [5.11, 6.6, 38.57], [1.71, 6.6, 38.57], [1.71, 6.6, 35.21], [5.11, 6.6, 35.21], [5.1, 6.61, 31.97], [1.69, 6.59, 31.76], [1.65, 6.62, 27.91], [5.03, 6.67, 28.75], [5.11, 0.17, 45.15], [1.71, 0.17, 45.28], [1.71, 0.16, 41.93], [5.11, 0.17, 41.88], [5.11, 0.16, 38.57], [1.71, 0.16, 38.57], [1.71, 0.16, 35.21], [5.11, 0.16, 35.21], [5.12, 0.17, 31.97], [1.72, 0.15, 31.76], [1.76, 0.19, 27.91], [5.18, 0.23, 28.75]], "largest_force_eV_per_A": 0.065}, "run_times": ["structure search with the learned potential PET-MAD and D3 (176 atoms): 681 s on 16 vCPUs (AMD EPYC).", "r²SCAN+rVV10 potentials and edges of a bulk crystal in our DFT code, 2 runs (2 to 32 atoms): 7 to 24 s each on 16 vCPUs (AMD EPYC, Intel Xeon).", "HSE06 band edges of a bulk crystal in our DFT code (32 atoms): 8 s on 60 vCPUs (AMD EPYC).", "HSE06 band edges of a bulk crystal in our DFT code (2 atoms): 7 s on 16 vCPUs (AMD EPYC).", "r²SCAN+rVV10 relaxation of a slab in our DFT code, 3 runs (48 to 176 atoms): 46 to 2,285 s each on 16 vCPUs (Intel Xeon).", "r²SCAN+rVV10 single point of a slab in our DFT code, 3 runs (48 to 176 atoms): 32 to 326 s each on 16 vCPUs (Intel Xeon)."]}